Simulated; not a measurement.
{"series": "Adsorption of PH3 on amorphous HfO₂", "what_changes": "how the surface is ended", "about": "These values are gathered from the members' own records, and the series may have further members that aren't given here. A pair of members is compared in the methods that have both. The methods disagree on it if two put it in opposite orders, each by more than any stated margin, and it's otherwise too close to tell if one is within that margin. Signs are counted likewise. A percentage is null where the mean size is within the margin. Agreement between methods doesn't show that they're right.", "quantities": [{"quantity": "adsorption energy, in eV", "methods_and_checks": ["Plane-wave PAW DFT, with one adsorbate in a periodic slab's cell. A learned potential proposed the poses, r²SCAN+rVV10 relaxed the best, and the other functionals took its lowest structure, which they relaxed again on metals and left as it was elsewhere, so another form may be lower in them. Each value is for the lowest structure found in which the adsorbate stays whole, counted from the clean slab and the free adsorbate, and is negative for binding. A member that reacted in every start, or in effect in its lowest structure, is missing. Reactions weren't searched for and no barrier was calculated, so a member with no remark on a lower product may be only metastable too. Members can also differ in their cell, as each one's coverage shows, and unlike surfaces in their slab's thickness and in how fully they're ended."], "members": [{"member": "bare amorphous HfO₂", "note": "0.8 per nm²; P bonded to the surface's Hf at 2.82 Å; its class is unchecked against measurements", "r²SCAN+rVV10": -1.11, "rev-vdW-DF2": -0.98, "RPBE-D3": -0.93, "HSE06-D3": -1.2, "ωB97M-V": -1.11}, {"member": "amorphous HfO₂ with 6.7 F per nm²", "note": "0.8 per nm²; P bonded to the surface's Hf at 2.83 Å, with 1 Hf–F bond of the slab opened; counted from a metastable form of the clean slab; its class is unchecked against measurements", "r²SCAN+rVV10": -0.87, "rev-vdW-DF2": -0.75, "RPBE-D3": -0.73, "HSE06-D3": -0.94, "ωB97M-V": -0.8}, {"member": "amorphous HfO₂ with 6.7 OH per nm²", "note": "0.8 per nm²; P bonded to the surface's Hf at 2.98 Å, reaching below the outermost atoms; its class is unchecked against measurements", "r²SCAN+rVV10": -0.59, "rev-vdW-DF2": -0.5, "RPBE-D3": -0.53, "HSE06-D3": -0.7, "ωB97M-V": -0.61}], "agreement": {"margin": 0.05, "all methods": {"on_each_member's_sign": {"agree": 3, "disagree": 0}, "on_each_pair's_order": {"agree": 3, "disagree": 0}}, "rev-vdW-DF2 against r²SCAN+rVV10": {"on_each_member's_sign": {"agree": 3, "disagree": 0}, "on_each_pair's_order": {"agree": 3, "disagree": 0}, "mean_difference": 0.113, "mean_absolute_difference_as_percent_of_the_mean_size": 13.2, "mean_absolute_difference_in_changes_between_members_as_percent_of_their_mean_size": 7.7}, "RPBE-D3 against r²SCAN+rVV10": {"on_each_member's_sign": {"agree": 3, "disagree": 0}, "on_each_pair's_order": {"agree": 3, "disagree": 0}, "mean_difference": 0.127, "mean_absolute_difference_as_percent_of_the_mean_size": 14.8, "mean_absolute_difference_in_changes_between_members_as_percent_of_their_mean_size": 23.1}, "HSE06-D3 against r²SCAN+rVV10": {"on_each_member's_sign": {"agree": 3, "disagree": 0}, "on_each_pair's_order": {"agree": 3, "disagree": 0}, "mean_difference": -0.09, "mean_absolute_difference_as_percent_of_the_mean_size": 10.5, "mean_absolute_difference_in_changes_between_members_as_percent_of_their_mean_size": 7.7}, "ωB97M-V against r²SCAN+rVV10": {"on_each_member's_sign": {"agree": 3, "disagree": 0}, "on_each_pair's_order": {"agree": 3, "disagree": 0}, "mean_difference": 0.0167, "mean_absolute_difference_as_percent_of_the_mean_size": 3.5, "mean_absolute_difference_in_changes_between_members_as_percent_of_their_mean_size": 17.3}}}]}